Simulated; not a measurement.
{"title": "Y dissolved in NbO-type WN", "series": ["Guests in NbO-type WN, between the sites", "Guests in NbO-type WN, on the W site", "Y in conducting nitrides, between the sites", "Y in conducting nitrides, on a metal's site"], "method": "Plane-wave PAW DFT in our DFT code, in a neutral periodic cell of the ideal crystal, of fixed size, at 0 K, with no zero-point energy or spin–orbit coupling. The learned potential PET-OMat-S 1.0 proposed starting structures, and gives none of the values. r²SCAN relaxed them with quicker settings: a 2×2×2 k-mesh, a smearing of 0.2 eV, coarser grids, larger cores for a host's late metals, and plane waves that fade out around 390 eV. r²SCAN's energies are single points at those structures, on a 6×6×6 mesh (interpolated from a coarser one) with that cutoff at 510 eV and a search for lower electronic and magnetic states, and are extrapolated from a smearing of 0.1 eV to none. PBEsol, RPBE and optB86b-vdW gave single points on the coarse mesh, with spin only where r²SCAN has moments and with those structures stretched to each one's own lattice, and take r²SCAN's correction for the mesh.", "definitions": "A solution energy is that of putting one guest atom in the crystal, and is positive where that costs energy. The guest comes from hexagonal close-packed Y. A removed host atom goes to a reservoir at either of two limits. Each is where the host meets that pure element (body-centred cubic W; N₂ gas) or, if that comes first, where the other element's vacancies cost nothing. Each method has its own limits, which are named as in r²SCAN. These are outer bounds, which ignore antisites, the host's other compounds and any that the guest would form. A relaxation volume is by how much the defect would swell a free crystal, from the cell's pressure. The strain energy is roughly what that swelling would take off the solution energy, and hasn't been taken off. A route's highest saddle includes the making of any vacancy, and so is its activation energy in equilibrium, along its easiest direction. Routes and sites that aren't listed aren't compared, and may be lower.", "known_errors": "These solution energies haven't been checked against measurements. Interstitials' barriers in compounds haven't been checked against measurements. In tests, a final mesh 1.6 times as dense moved 9 solution energies by 0.03 eV on average (0.9% of their size, and 0.06 eV at most). Cells of twice the size moved 15 solution energies by 0.05 eV on average (1.4% of their size, and 0.19 eV at most). VASP in our DFT code's place moved 9 solution energies by 0.01 eV on average (0.3% of their size, and 0.03 eV at most).", "host": {"name": "NbO-type WN", "structure": "NbO type, which is rock salt with ordered vacancies on a quarter of both sites", "space_group": "Pm-3m (221)", "r²SCAN lattice constants, Å": [4.101, 4.101, 4.101], "r²SCAN bulk modulus, GPa": 371, "supercell": "96 sites, at least 11.6 Å from their images", "formation energy, eV per atom": {"r²SCAN": -0.48, "PBEsol": -0.55, "RPBE": -0.24, "optB86b-vdW": -0.54}, "r²SCAN mean Bader charges, e": {"W": 1.51, "N": -1.51}, "r²SCAN chemical potentials, in eV from the pure elements'": {"W-rich": {"W": 0.0, "N": -0.96}, "N-rich": {"W": -0.96, "N": 0.0}}}, "sites": {"on the W site": {"solution energy, eV": {"against pure W": {"r²SCAN": 1.09, "PBEsol": 1.28, "RPBE": 1.1, "optB86b-vdW": 1.06}, "W-rich": {"r²SCAN": 1.09, "PBEsol": 1.28, "RPBE": 1.1, "optB86b-vdW": 1.06}, "N-rich": {"r²SCAN": 0.14, "PBEsol": 0.19, "RPBE": 0.63, "optB86b-vdW": -0.03}}, "agreement": "r²SCAN, PBEsol, RPBE and optB86b-vdW put its value against pure W from 1.06 to 1.28 eV, a spread of 20% of r²SCAN's value.", "in r²SCAN": {"guest's nearest atoms' distances, Å": {"N": [2.2, 2.2, 2.21, 2.21]}, "guest's Bader charge, e": 1.73, "guest's Bader volume, Å³": 11.3, "guest's moment, μB": 0.0, "relaxation volume, Å³": 9.0, "those distances in the perfect crystal, Å": {"N": [2.05, 2.05, 2.05, 2.05]}, "guest's distance from the site, Å": 0.0, "largest move of a host atom, Å": 0.16, "strain energy of the fixed cell, eV": 0.08, "atoms around the guest (x y z from it, Å)": "N 2.20 0.00 0.00; N -2.20 0.00 0.00; N 0.00 0.00 -2.21; N 0.00 0.00 2.21; W -2.13 2.05 0.00; W -2.13 -2.05 0.00; W 2.13 2.05 0.00; W 2.13 -2.05 0.00; W 0.00 -2.05 -2.13; W 0.00 2.05 2.13; W 0.00 2.05 -2.13; W 0.00 -2.05 2.13"}}, "added, as an interstitial": {"solution energy, eV": {"r²SCAN": 0.7, "PBEsol": 0.04, "RPBE": 0.69, "optB86b-vdW": 0.06}, "agreement": "r²SCAN, PBEsol, RPBE and optB86b-vdW put it from 0.04 to 0.70 eV, a spread of 94% of r²SCAN's value.", "in r²SCAN": {"form": "The guest lies off the sites, 2.05 Å from the nearest.", "guest's nearest atoms' distances, Å": {"N": [2.2, 2.21, 2.21, 2.21, 2.21, 2.21]}, "guest's Bader charge, e": 1.73, "guest's Bader volume, Å³": 9.9, "guest's moment, μB": 0.0, "relaxation volume, Å³": 13.8, "atoms around the guest (x y z from it, Å)": "N 2.20 0.00 0.00; N 0.00 2.21 0.00; N -2.21 0.00 0.00; N 0.00 -2.21 0.00; N 0.00 0.00 -2.21; N 0.00 0.00 2.21; W 0.00 2.11 2.11; W 0.00 -2.11 -2.11; W -2.11 0.00 2.11; W 2.11 0.00 -2.11; W -2.12 0.00 -2.11; W 0.00 2.12 -2.11; W 2.12 0.00 2.11; W 0.00 -2.12 2.11; W 2.13 2.12 0.00; W -2.12 -2.12 0.00; W -2.12 2.12 0.00; W 2.12 -2.13 0.00", "strain energy of the fixed cell, eV": 0.2}}}, "compared": {"W-rich": {"lowest of these sites": {"r²SCAN": "interstitial", "PBEsol": "interstitial", "RPBE": "interstitial", "optB86b-vdW": "interstitial"}, "each route's highest saddle over the guest on its lowest site, eV": {"as an interstitial": {"r²SCAN": 6.38, "PBEsol": 6.6, "RPBE": 6.17, "optB86b-vdW": 6.37}}}, "N-rich": {"lowest of these sites": {"r²SCAN": "W site", "PBEsol": "interstitial", "RPBE": "W site", "optB86b-vdW": "W site"}, "each route's highest saddle over the guest on its lowest site, eV": {"as an interstitial": {"r²SCAN": 6.94, "PBEsol": 6.6, "RPBE": 6.23, "optB86b-vdW": 6.46}}}}, "run_times": ["r²SCAN relaxation of the perfect supercell, in our DFT code (96 atoms): 46 s on 16 vCPUs (AMD EPYC).", "r²SCAN single points at the full cutoff, on the fine mesh with a search for lower electronic states, and on the coarse mesh, in our DFT code (96 atoms): 579 s on 16 vCPUs (AMD EPYC).", "single points in PBEsol, RPBE, optB86b-vdW, in our DFT code (96 atoms): 85 s on 8 vCPUs (AMD EPYC).", "relaxations of a reference crystal or molecule in each functional, in our DFT code, 8 runs (1 to 6 atoms): 8 to 18 s each on 8 vCPUs (AMD EPYC).", "a search for single sites' forms with the learned potential PET-OMat-S 1.0, which only proposes structures (96 atoms): 41 s on 4 vCPUs (AMD EPYC).", "r²SCAN relaxations of one site, in our DFT code (96 atoms): 58 s on 8 vCPUs (AMD EPYC 9755).", "r²SCAN single points at the full cutoff, on the fine mesh with a search for lower electronic states, and on the coarse mesh, in our DFT code, 3 runs (96 to 97 atoms): 35 to 53 s each on one H100.", "single points in PBEsol, RPBE, optB86b-vdW, in our DFT code, 2 runs (96 to 97 atoms): 9 to 29 s each on one H100.", "a search for forms and paths with the learned potential PET-OMat-S 1.0, which only proposes structures, 2 runs (97 atoms): 1,005 to 1,165 s each on 8 vCPUs (AMD EPYC, Intel Xeon).", "a stretch of the search for the lowest path, which is many r²SCAN relaxations and elastic bands, in our DFT code, 2 runs (97 atoms): 135 to 240 s each on one H100.", "a search for forms and paths with the learned potential PET-MAD-S 1.6, which only proposes structures (97 atoms): 5,333 s on 8 vCPUs (AMD EPYC)."]}